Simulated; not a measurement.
{"formula": "Mn2Pt9As", "space_group": "P4/mmm", "property": "orbital make-up of the electronic states", "method": {"name": "r²SCAN, with Löwdin's projections of the states", "program": "our DFT code", "known_error": "In our tests on 61 crystals, our DFT code and VASP agreed within 0.05 eV on a centre and 1 point on a share nine times in ten, but another choice of orbitals often changes a share by 10 to 60% of itself, and typically moves a centre by 0.1 eV, or by 0.3 for an early metal's d and 0.7 for a metal's p."}, "notes": ["Our DFT code projects the states on free atoms' orbitals, made orthogonal by Löwdin's method, and our own script averages over energy, so counts and shares are approximate.", "A shell's centre is the mean energy of the middle 80% of its filled states, over all its element's atoms, and its marks are the means around their 10% and 90% points. Its count includes its share of the bonds, so a formally empty shell has one too.", "Energies are from the Fermi level, and states are counted down to −12 eV, or −17 for As 4s and As 4p. A shell may have gaps between its marks, so its centre is a mean and needn't be a level. Weight in a distant band can pull a mark far out, and the centre too.", "Densities of states are of both spins, and are converged to about 5%, except beside narrow peaks and in dips. Those at the Fermi level are averaged over about 0.1 eV, so beside a steep edge they take in its tail.", "The rest of the states lies in shells that aren't named, such as most elements' outer s, or in no orbital, as between the atoms. Most metals' empty p shells aren't projected on, so their neighbours' counts and shares take in part of that weight.", "These states are calculated without spin–orbit coupling, which would split Pt 5d.", "The remaining notes are on the crystal's structure and ground state.", "r²SCAN can give a metal moments that are too large, or that the real one lacks, and can choose the wrong order."], "caution": "The crystal's structure or ground state is in some doubt; see the notes after the results.", "structure": {"cell": {"a": 3.91, "c": 11.923}, "sites": [["Mn", "2g", 0, 0, 0.3373], ["Pt", "1c", 0.5, 0.5, 0], ["Pt", "2e", 0, 0.5, 0.5], ["Pt", "2h", 0.5, 0.5, 0.3353], ["Pt", "4i", 0, 0.5, 0.1715], ["As", "1a", 0, 0, 0]], "relaxed_in": "r²SCAN", "starting_structure": "a guess, made by putting other elements into a known structure and scaling its cell"}, "values": {"filled_shells": {"Mn 3d": {"electrons_per_atom": 5.5, "centre_eV": -2.9, "lower_mark_eV": -5.2, "upper_mark_eV": -1.0}, "Pt 5d": {"electrons_per_atom": 9.0, "centre_eV": -3.48, "lower_mark_eV": -6.0, "upper_mark_eV": -1.0}, "As 4s": {"electrons_per_atom": 1.8, "centre_eV": -11.43, "lower_mark_eV": -13.5, "upper_mark_eV": -2.1}, "As 4p": {"electrons_per_atom": 3.2, "centre_eV": -5.72, "lower_mark_eV": -8.0, "upper_mark_eV": -1.8}}, "states_at_the_fermi_level_per_eV_per_atom": 0.66, "mean_states_per_eV_per_atom_in_ranges_from_the_fermi_level": {"−1.5 to 0 eV": 0.94, "−0.3 to 0 eV": 0.73, "0 to 0.3 eV": 0.6, "0 to 1.5 eV": 0.45}, "shares_at_the_fermi_level_percent": {"Pt 5d": 81, "Mn 3d": 4, "As 4p": 3, "the rest": 11}, "states_at_the_fermi_level_per_eV_per_atom_of_its_element": {"Mn 3d": 0.18, "Pt 5d": 0.72, "As 4s": 0.016, "As 4p": 0.22}}, "ground_state": {"method": "r²SCAN", "program": "our DFT code", "energy_above_hull_meV_per_atom": 88, "magnetic_order": "ferromagnetic", "kind_of_order_is_decided_in_this_method": false}, "notes_on_the_results": {"notes": ["Within 1.5 eV of the Fermi level the density of states, per eV and atom and averaged over about 0.1 eV, is highest (1.31) at −1.40 eV. Within 1.5 eV of the Fermi level it is lowest (0.24) at the upper end of that range.", "The remaining notes are on the crystal's structure and ground state.", "The magnetic order is undecided, since the lowest states are too close to rank with confidence."]}, "run_times": {"this_property": ["Our DFT code, r²SCAN single point with density of states (12 atoms, 243 k-points, 1,734-point k-mesh for the density of states, spin-polarised): 73 s on 16 vCPUs (Intel Xeon)."]}}